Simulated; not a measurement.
{"material": "P2₁3 ZrOS(110) on Fd-3m Mg₂GeO₄(110)", "family": "junctions of semiconductors and insulators", "design": {"substrate": "Mg2GeO4", "film": "ZrOS", "fit": 1}, "method": "One abrupt interface between two stoichiometric slabs in vacuum, at 0 K, with the film strained to the substrate. Indices are on the axes of each space group's standard setting. Each crystal was relaxed beforehand in r²SCAN+rVV10 in VASP. The learned potential PET-MAD ranked its faces and endings, and with D3 chose the arrangement, and but for magnetic metals and some other magnets set the film's thinning and inner displacements and each slab's far face, which DFT holds as they are. r²SCAN+rVV10 in our DFT code (PAW, 480 eV, dipole correction) relaxed up to 6 Å on each side of the interface, and the same atoms of each slab alone, for up to three pairs of endings. The values are those of the pair with the highest work of separation less the cost of its two cuts, which is the potential's less what the bare slabs gain in DFT. Band edges are those of the unstrained bulk crystals in HSE06, plus any spin–orbit shift from r²SCAN in VASP, lined up by the atoms' potentials in each slab's middle, and followed to the interface along any field there.", "check_against_measurements": {"summary": "The valence offsets were compared with published measurements on 103 pairs, whatever face was measured, and the conduction offsets on 40, many of them derived from measured gaps. They were 0.91 and 0.93 eV off (root mean square). Half of the valence offsets were within 0.38 eV, but 19 missed by over 1 eV, and the worst by 3.9 eV. Sorted afterwards, those with a face that is said to be made neutral by a partly filled plane, or with a warning of a field, did no better than predicting no change, and those with a gap of over 6 eV were about 1.2 eV off. The work and the dipole are unchecked. About a fifth of the library was added after this comparison: most of its magnets, ordered alloys and semimetals, every crystal of over 24 atoms, and those with Pr, Nd or a noble gas.", "properties": {"valence offset": {"bar": "missed, with a mean error in a change of 0.92 eV, against a bar of 0.35 and 1.76 for predicting no change", "least_change_taken_as_resolved": "0.95 eV"}, "conduction offset": {"bar": "missed, with a mean error in a change of 0.70 eV, against a bar of 0.35 and 1.42 for predicting no change", "least_change_taken_as_resolved": "0.95 eV"}}}, "known_limit": "Our DFT code often warns that a k-mesh, which is shifted off Γ, lacks the crystal's symmetry. For 107 bulk crystals with that warning, the HSE06 gaps were within 0.1 eV of VASP's. Its effect on the slabs is untested.", "warnings": ["Nothing tests how far the two crystals would react in time, or whether this interface could be grown. Other faces, endings or oxygen contents can give very different values."], "caution": "Some of these results are doubtful; see the notes after them.", "substrate": {"formula": "Mg2GeO4", "space_group": "Fd-3m", "lattice_lengths_A": [8.221, 8.221, 8.221], "face": "(110)", "cells_in_the_ending": 1, "outer_planes_before_relaxing": "MgO₂, Mg₂Ge₂O₄ at 1.5 Å, Mg₂O₄ at 2.9 Å (the cut goes through a plane of Mg₂O₄, and leaves it partly filled, with MgO₂)", "on_the_relaxed_bare_face": "each element's outermost atom lies at a depth of 0.0 Å for Mg, 0.0 Å for O and 1.4 Å for Ge", "hse06_gap_eV": 5.25, "r2scan_rvv10_gap_without_spin_orbit_coupling_eV": 4.12, "spin_orbit_coupling_included": true, "bare_ionisation_energy_eV": 8.78, "bare_electron_affinity_eV": 3.53}, "film": {"formula": "ZrOS", "space_group": "P2_13", "lattice_lengths_A": [5.708, 5.708, 5.708], "face": "(110)", "cells_in_the_ending": 1, "outer_planes_before_relaxing": "S, ZrOS at 0.7 Å, ZrO at 1.3 Å, ZrO at 2.0 Å", "on_the_relaxed_bare_face": "each element's outermost atom lies at a depth of 0.0 Å for S, 0.7 Å for O and 1.0 Å for Zr", "note": "The lattice lengths are the unstrained crystal's, and the bare levels the strained film's.", "hse06_gap_eV": 3.48, "r2scan_rvv10_gap_without_spin_orbit_coupling_eV": 2.82, "spin_orbit_coupling_included": true, "bare_ionisation_energy_eV": 7.04, "bare_electron_affinity_eV": 3.56}, "fit": "1 cell of ZrOS(110) on 1 of Mg₂GeO₄(110), with [001] along [1-10], in 47.8 Å² and 158 atoms; the film is strained by +1.8% and +1.8% in the plane and −1.6% along its normal", "values": {"valence_offset_eV": 2.03, "conduction_offset_eV": 0.26, "work_of_separation_J_per_m2": 2.3, "shortest_distance_across_A": 1.94, "interface_dipole_eV": 0.29, "alignment": "staggered (type II), with the lower conduction edge in Mg₂GeO₄ and the higher valence edge in ZrOS"}, "standard_errors": {}, "definitions": {"valence_offset_eV": "The film's valence edge less the substrate's.", "conduction_offset_eV": "The film's conduction edge less the substrate's.", "work_of_separation_J_per_m2": "The energy to part the interface into two relaxed slabs, with the film still strained.", "shortest_distance_across_A": "The shortest distance between an atom of the substrate and one of the film.", "interface_dipole_eV": "How far joining raises the film's levels against the substrate's, from where a common vacuum level puts them."}, "search": ["the learned potential PET-MAD, with D3's dispersion, relaxed 32 placings of 2 pairs of endings, and has a work of separation of 2.32 J/m² for this one", "Mg₂GeO₄ ends, before relaxing and in one cell of its face, in MgO₂, Mg₂Ge₂O₄ at 1.5 Å, Mg₂O₄ at 2.9 Å (the cut goes through a plane of Mg₂O₄, and leaves it partly filled, with MgO₂)", "ZrOS ends, before relaxing and in one cell of its face, in S, ZrOS at 0.7 Å, ZrO at 1.3 Å, ZrO at 2.0 Å", "ZrOS is chiral, and the search may have laid it in either hand"], "other_endings": ["in the same DFT with Mg₂GeO₄ ending in another arrangement of the same planes, which ranks 0.44 J/m² behind: valence offset +1.81 eV, conduction offset +0.04 eV, dipole +0.95 eV and work of separation 1.84 J/m², with a bare ionisation energy of 7.90 eV for Mg₂GeO₄ and Zr–O nearest across (its joined cell's furthest atom, of Mg, moved 1.27 Å; less sure, for a rearranged joined cell and a rearranged bare slab)"], "bonding": "shortest distance across 1.94 Å (O–Mg, the film's atom first); contacts within 1.17 times their covalent radii and 0.7 Å of both atoms' shortest: O–Mg 2.1 per nm² at 1.94 Å, Zr–O 6.3 per nm² at 2.04–2.49 Å, S–Ge 2.1 per nm² at 2.22 Å, S–Mg 2.1 per nm² at 2.75 Å", "structure": {"cell_A": [[5.813, 0.0, 0.0], [0.0, 8.221, 0.0], [0.0, 0.0, 53.76]], "symbols": "O Mg O Mg Mg Ge Ge O O O O O O Mg Mg O O Mg Mg Ge Ge O O O O O O Mg Mg O O Mg Mg Ge Ge O O O O O O Mg Mg O O Mg Mg Ge Ge O O O O O O Mg Mg O O Mg Mg Ge Ge O O O O O O Mg Mg O O Mg Mg Ge Ge O O O O O O Mg Mg O O Mg Mg Ge Ge O O O O O Mg O S Zr O S Zr O O Zr Zr O S S S Zr O S Zr O O Zr Zr O S S S Zr O S Zr O O Zr Zr O S S S Zr O S Zr O O Zr Zr O S S S Zr O S Zr O O Zr Zr O S S", "substrate_atoms": 98, "positions_from_the_learned_potential_A": [[2.91, 1.04, 6.79], [2.9, 7.4, 6.82], [2.9, 5.51, 6.88], [1.59, 5.01, 8.19], [4.22, 5.01, 8.19], [0.0, 8.01, 8.66], [2.9, 2.06, 8.17], [4.33, 3.07, 8.28], [4.4, 7.19, 8.19], [1.48, 3.07, 8.28], [1.41, 7.19, 8.19], [2.91, 5.16, 9.75], [5.81, 5.19, 9.6], [5.81, 3.1, 9.57], [2.91, 7.17, 9.7], [2.91, 0.98, 9.71], [5.81, 1.07, 9.78], [4.32, 1.07, 11.17], [1.49, 1.07, 11.17], [2.91, 4.1, 11.16], [5.81, 6.11, 11.14], [1.42, 7.19, 11.12], [1.44, 3.1, 11.17], [4.39, 7.2, 11.12], [4.37, 3.1, 11.17], [0.0, 1.03, 12.61], [2.91, 1.03, 12.61], [2.91, 7.19, 12.61], [5.81, 3.08, 12.61], [5.81, 5.14, 12.61], [2.91, 5.14, 12.61], [1.45, 5.14, 14.06], [4.36, 5.14, 14.06], [0.0, 0.0, 14.06], [2.91, 2.06, 14.06], [4.36, 3.08, 14.06], [4.36, 7.19, 14.06], [1.45, 3.08, 14.06], [1.46, 7.19, 14.06], [2.91, 5.14, 15.52], [5.81, 5.14, 15.52], [5.81, 3.08, 15.52], [2.91, 7.19, 15.52], [2.91, 1.03, 15.52], [5.81, 1.03, 15.52], [4.36, 1.03, 16.97], [1.45, 1.03, 16.97], [2.91, 4.11, 16.97], [0.0, 6.17, 16.97], [1.46, 7.2, 16.97], [1.45, 3.08, 16.97], [4.36, 7.2, 16.97], [4.36, 3.08, 16.97], [5.81, 1.03, 18.42], [2.91, 1.03, 18.42], [2.91, 7.19, 18.42], [0.0, 3.08, 18.42], [0.0, 5.14, 18.43], [2.91, 5.14, 18.43], [1.45, 5.14, 19.88], [4.36, 5.14, 19.88], [0.0, 0.0, 19.88], [2.91, 2.06, 19.88], [4.36, 3.08, 19.88], [4.36, 7.19, 19.88], [1.45, 3.08, 19.88], [1.46, 7.19, 19.88], [2.91, 5.14, 21.33], [0.0, 5.14, 21.33], [0.0, 3.08, 21.33], [2.91, 7.19, 21.33], [2.91, 1.03, 21.33], [0.0, 1.03, 21.33], [4.37, 1.04, 22.79], [1.46, 1.05, 22.78], [2.91, 4.1, 22.78], [5.81, 6.14, 22.8], [1.43, 7.2, 22.76], [1.45, 3.09, 22.78], [4.37, 7.19, 22.73], [4.38, 3.09, 22.83], [0.03, 1.07, 24.27], [2.92, 1.04, 24.23], [2.89, 7.12, 24.14], [0.04, 3.11, 24.36], [0.05, 5.17, 24.29], [2.94, 5.1, 24.22], [1.6, 5.13, 25.89], [4.39, 5.15, 25.68], [0.0, 8.1, 25.57], [2.91, 2.2, 25.59], [4.42, 3.1, 25.89], [4.35, 7.18, 25.43], [1.51, 3.18, 25.64], [1.5, 7.19, 25.62], [3.14, 5.6, 27.1], [2.96, 7.65, 26.93], [2.97, 1.4, 27.16], [2.09, 5.74, 46.97], [1.72, 3.44, 45.93], [5.09, 6.94, 46.22], [2.98, 1.36, 46.47], [0.78, 8.08, 45.66], [0.18, 1.94, 45.69], [3.37, 4.01, 44.97], [3.76, 6.13, 44.98], [4.55, 2.44, 44.31], [2.13, 7.32, 44.32], [0.23, 4.63, 44.25], [5.13, 8.12, 43.58], [2.19, 1.94, 43.01], [1.66, 7.49, 42.28], [5.04, 2.7, 42.3], [3.16, 5.4, 42.3], [0.81, 3.99, 41.74], [0.34, 6.04, 41.55], [3.25, 8.12, 41.08], [3.72, 1.94, 40.89], [4.56, 6.64, 40.35], [2.14, 3.22, 40.31], [0.25, 0.55, 40.33], [5.12, 3.99, 39.66], [2.21, 6.05, 39.0], [1.65, 3.4, 38.31], [5.05, 6.82, 38.34], [3.15, 1.28, 38.32], [0.81, 8.1, 37.77], [0.34, 1.93, 37.58], [3.25, 4.01, 37.1], [3.72, 6.05, 36.91], [4.56, 2.53, 36.38], [2.14, 7.33, 36.34], [0.25, 4.66, 36.36], [5.12, 8.1, 35.69], [2.21, 1.94, 35.02], [1.65, 7.52, 34.33], [5.05, 2.71, 34.37], [3.15, 5.39, 34.35], [0.81, 3.99, 33.8], [0.34, 6.04, 33.61], [3.25, 8.12, 33.13], [3.71, 1.94, 32.96], [4.57, 6.65, 32.38], [2.09, 3.15, 32.39], [0.26, 0.55, 32.41], [5.08, 4.01, 31.69], [2.18, 5.9, 31.16], [1.55, 3.33, 30.39], [5.05, 6.86, 30.34], [3.19, 1.29, 30.43], [0.97, 8.06, 29.95], [0.3, 1.93, 29.6], [3.09, 3.79, 29.08], [3.67, 5.79, 29.06], [4.48, 2.46, 28.33], [2.36, 7.35, 28.74], [0.1, 4.62, 28.16], [5.42, 0.08, 27.73]], "relaxed_positions_A": [[2.91, 1.04, 6.79], [2.9, 7.4, 6.82], [2.9, 5.51, 6.88], [1.59, 5.01, 8.19], [4.22, 5.01, 8.19], [0.0, 8.01, 8.66], [2.9, 2.06, 8.17], [4.33, 3.07, 8.28], [4.4, 7.19, 8.19], [1.48, 3.07, 8.28], [1.41, 7.19, 8.19], [2.91, 5.16, 9.75], [5.81, 5.19, 9.6], [5.81, 3.1, 9.57], [2.91, 7.17, 9.7], [2.91, 0.98, 9.71], [5.81, 1.07, 9.78], [4.32, 1.07, 11.17], [1.49, 1.07, 11.17], [2.91, 4.1, 11.16], [5.81, 6.11, 11.14], [1.42, 7.19, 11.12], [1.44, 3.1, 11.17], [4.39, 7.2, 11.12], [4.37, 3.1, 11.17], [0.0, 1.03, 12.61], [2.91, 1.03, 12.61], [2.91, 7.19, 12.61], [5.81, 3.08, 12.61], [5.81, 5.14, 12.61], [2.91, 5.14, 12.61], [1.45, 5.14, 14.06], [4.36, 5.14, 14.06], [0.0, 0.0, 14.06], [2.91, 2.06, 14.06], [4.36, 3.08, 14.06], [4.36, 7.19, 14.06], [1.45, 3.08, 14.06], [1.46, 7.19, 14.06], [2.91, 5.14, 15.52], [5.81, 5.14, 15.52], [5.81, 3.08, 15.52], [2.91, 7.19, 15.52], [2.91, 1.03, 15.52], [5.81, 1.03, 15.52], [4.36, 1.03, 16.97], [1.45, 1.03, 16.97], [2.91, 4.11, 16.97], [0.0, 6.17, 16.97], [1.46, 7.2, 16.97], [1.45, 3.08, 16.97], [4.36, 7.2, 16.97], [4.36, 3.08, 16.97], [5.81, 1.03, 18.42], [2.91, 1.03, 18.42], [2.91, 7.19, 18.42], [0.0, 3.08, 18.42], [0.0, 5.14, 18.43], [2.91, 5.14, 18.43], [1.45, 5.14, 19.88], [4.36, 5.14, 19.88], [0.0, 0.0, 19.88], [2.91, 2.06, 19.88], [4.36, 3.08, 19.88], [4.36, 7.19, 19.88], [1.45, 3.08, 19.88], [1.46, 7.19, 19.88], [2.91, 5.14, 21.33], [0.0, 5.14, 21.33], [0.0, 3.08, 21.33], [2.91, 7.19, 21.33], [2.91, 1.03, 21.33], [0.0, 1.03, 21.33], [4.37, 1.03, 22.79], [1.46, 1.05, 22.78], [2.9, 4.1, 22.78], [5.81, 6.14, 22.79], [1.43, 7.2, 22.77], [1.45, 3.09, 22.78], [4.37, 7.19, 22.74], [4.37, 3.09, 22.84], [0.02, 1.07, 24.28], [2.92, 1.04, 24.24], [2.88, 7.12, 24.14], [0.04, 3.12, 24.36], [0.05, 5.17, 24.29], [2.94, 5.1, 24.23], [1.6, 5.13, 25.9], [4.39, 5.15, 25.68], [-0.0, 8.1, 25.58], [2.91, 2.2, 25.6], [4.43, 3.11, 25.91], [4.35, 7.18, 25.44], [1.51, 3.18, 25.65], [1.49, 7.19, 25.63], [3.15, 5.6, 27.11], [2.95, 7.65, 26.94], [2.97, 1.4, 27.17], [2.09, 5.73, 46.99], [1.72, 3.43, 45.95], [5.08, 6.93, 46.23], [2.97, 1.35, 46.49], [0.77, 8.07, 45.68], [0.18, 1.93, 45.71], [3.36, 4.0, 44.98], [3.76, 6.12, 45.0], [4.55, 2.44, 44.33], [2.13, 7.31, 44.33], [0.23, 4.62, 44.27], [5.12, 8.11, 43.6], [2.18, 1.93, 43.03], [1.66, 7.48, 42.3], [5.03, 2.69, 42.32], [3.15, 5.39, 42.32], [0.81, 3.98, 41.76], [0.33, 6.03, 41.57], [3.24, 8.11, 41.1], [3.71, 1.93, 40.9], [4.55, 6.63, 40.37], [2.13, 3.21, 40.33], [0.24, 0.54, 40.35], [5.11, 3.99, 39.68], [2.21, 6.04, 39.01], [1.64, 3.4, 38.32], [5.04, 6.81, 38.36], [3.15, 1.27, 38.34], [0.81, 8.1, 37.79], [0.33, 1.92, 37.6], [3.24, 4.0, 37.12], [3.71, 6.04, 36.93], [4.55, 2.52, 36.39], [2.13, 7.32, 36.36], [0.24, 4.65, 36.38], [5.11, 8.1, 35.7], [2.21, 1.93, 35.04], [1.64, 7.51, 34.35], [5.04, 2.7, 34.38], [3.15, 5.38, 34.37], [0.81, 3.98, 33.81], [0.33, 6.03, 33.63], [3.24, 8.11, 33.15], [3.7, 1.93, 32.97], [4.56, 6.64, 32.39], [2.08, 3.14, 32.41], [0.25, 0.54, 32.43], [5.08, 3.99, 31.7], [2.19, 5.9, 31.17], [1.57, 3.32, 30.41], [5.06, 6.85, 30.36], [3.19, 1.28, 30.44], [0.97, 8.06, 29.95], [0.32, 1.93, 29.6], [3.12, 3.79, 29.11], [3.68, 5.79, 29.06], [4.49, 2.47, 28.32], [2.35, 7.35, 28.76], [0.11, 4.62, 28.16], [5.4, 0.05, 27.76]], "largest_force_eV_per_A": 0.061}, "notes_on_the_results": {"warnings": ["Mg₂GeO₄'s bare levels, and so the dipole, are those of its partly filled plane, and may be far from a real surface's. So may the line-up, where the crystals hardly bond."]}, "run_times": ["structure search with the learned potential PET-MAD and D3 (158 atoms): 462 s on 16 vCPUs (AMD EPYC).", "r²SCAN+rVV10 potentials and edges of a bulk crystal in our DFT code, 2 runs (12 to 14 atoms): 4 to 5 s each on 16 vCPUs (AMD EPYC).", "HSE06 band edges of a bulk crystal in our DFT code, 2 runs (12 to 14 atoms): 12 s each on 16 vCPUs (AMD EPYC).", "r²SCAN+rVV10 relaxation of a slab in our DFT code, 5 runs (60 to 158 atoms): 41 to 561 s each on 16 vCPUs (AMD EPYC, Intel Xeon).", "r²SCAN+rVV10 single point of a slab in our DFT code, 5 runs (60 to 158 atoms): 78 to 382 s each on 16 vCPUs (Intel Xeon)."]}